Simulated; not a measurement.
{"formula": "Tl2Ag2TiS4", "space_group": "P4_2/mcm", "property": "Bader charges", "method": {"name": "r²SCAN+rVV10, with Bader's analysis of the density", "program": "our DFT code", "known_error": "In our tests on over 100 crystals, our DFT code's and VASP's mean charges of an element differed by 0.01 e in the median, and by about 0.3 e at most, in perchlorates, where our DFT code's match a calculation with all the electrons."}, "notes": ["A Bader charge is not an oxidation state: in a salt it's usually smaller, and in an alloy it also counts how the atoms share the space.", "Our own script averages the atoms' charges, and gives any maximum of the density on a bond between two like atoms of a non-metal or metalloid to those atoms.", "The values leave out spin–orbit coupling.", "The remaining notes are on the crystal's structure and ground state.", "r²SCAN+rVV10 puts Cu's and Ag's filled d levels too high, so such a compound's gap is typically 0.6 to 1.1 eV too narrow, and can close.", "With spin–orbit coupling a gap in r²SCAN+rVV10 is usually too narrow, so it needn't be nearer the real one than the gap without."], "values": {"mean_charges_e": {"Tl": 0.65, "Ag": 0.34, "Ti": 1.72, "S": -0.92}, "mean_basin_volumes_Å3": {"Tl": 30.8, "Ag": 20.8, "Ti": 9.5, "S": 27.4}}, "structure": {"cell": {"a": 5.869, "c": 12.898}, "sites": [["Tl", "4i", 0.2465, 0.2465, 0], ["Ag", "4e", 0, 0.5, 0.25], ["Ti", "2b", 0, 0, 0.25], ["S", "8o", 0.2173, 0.2173, 0.3596]], "relaxed_in": "r²SCAN+rVV10", "starting_structure": "a guess, made by putting other elements into another crystal's structure, and relaxing or resizing it with learned potentials"}, "ground_state": {"method": "r²SCAN+rVV10", "program": "our DFT code", "energy_above_hull_meV_per_atom": 0, "magnetic_order": "none"}, "run_times": {"this_property": ["Our DFT code, r²SCAN+rVV10 single point with Bader charges (18 atoms, 100 k-points): 25 s on 4 vCPUs (AMD EPYC)."]}}